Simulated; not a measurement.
{"subject": "Diffusion of Si along the coincidence interface of Cu(111) with Ru(0001)", "series": ["Solutes and the host's own atoms diffusing along the coincidence interface of Cu(111) with Ru(0001), in which the moving element changes", "Diffusion of Si along interfaces of Cu (fcc), in which the liner or cap changes"], "method": "Plane-wave PAW r²SCAN, at a cutoff of 450 eV, with no spin–orbit coupling, zero-point energy, tunnelling or entropy. The periodic cell has 417 sites and one defect, 15.8 Å from its images. Its size is fixed, as are the atoms at its second interface, 14.7 Å away through the Cu and 8.7 Å on the other side. The perfect crystal's cell has 108 sites, and meshes that are about as dense. A learned potential proposed the defect's forms and the hops between them, some of several atoms at once, from 4.5 Å into the Cu, where heights are negative, to 1.0 Å beyond the interface. The guest wasn't tried on the sites of the Ru or inside that, where it may lie lower. An optimiser of ours then relaxed on r²SCAN's forces the forms that might be lowest, and the forms and saddles of the lowest routes, aiming at 0.03 eV/Å, on 2 k-points and with a Gaussian smearing of 0.25 eV. Those runs had no spin. It passed by those of the host's hops that the potential, corrected by the case's DFT results, put about 0.3 eV or more under their route's top. Hops in which atoms pass from site to site in a ring round the cell were left out. Each relaxed hop was traced from end to end, in steps that move no atom by more than about 1 Å, so a short one may have no points but its ends and its top. No frequencies were calculated. Each energy is a single point on 12 k-points, with a search for lower electronic states, extrapolated from a smearing of 0.15 eV. There the program solves a few k-points and interpolates to the rest, and the search's trials take a coarser mesh. The other methods are such single points on r²SCAN's deciding structures, on 12 k-points, scaled to their own volume of Cu: PBEsol (360 eV, lengths × 0.9964) and RPBE (360 eV, lengths × 1.0269). Lengths, charges and moments are r²SCAN's. A route is a chain of hops that carries Si on without end, at least partly along the named direction, and its migration barrier is its highest point over that defect's lowest form. A guest and its vacancy or extra atom travel together, within about half the cell's width, so routes on which they part are left out. Each activation energy counts from the lowest state in its own cell, so where the interface binds the mover it can have a higher one than the crystal and still carry more. An activation energy adds the cost of forming that defect from the lowest state of Si in the same cell, with the host's atoms taken from or given to the perfect crystal.", "known_errors": "In random cases without a gap, a second search, twice as hard and on another potential, changed the easiest direction's value by 0.03 eV on average (2% of the mean value), and by over 0.1 eV in 4 of 32, and the other direction's by 0.02 eV on average (1% of the mean value), and by over 0.1 eV in 3 of 32. In tests, mostly of metals' grain boundaries, a new search in a cell of about twice the area changed the easiest direction's value by 0.15 eV on average (8% of the mean value), and by over 0.1 eV in 7 of 12, and the other direction's by 0.13 eV on average (6% of the mean value), and by over 0.1 eV in 3 of 11. One ordered boundary or interface at 0 K isn't a real one, which is more disordered and has many routes.", "lab_check": "This sort missed its lab check, of activation energies along wires' interfaces. Differences between liners or caps were off by 0.39 eV, or 128% of their measured size. Real liners and caps are often amorphous, and ours are crystals.", "clean_interface": {"method": "r²SCAN", "surface_cells_of_wire_and_partner": [13, 12], "angle_between_their_shortest_lattice_vectors_deg": 16.1, "wire_strain_percent": 0, "partner_principal_strains_percent": [-2.7, -2.7], "wire_thickness_A": 14.7, "partner_thickness_A": 8.7, "wire_atoms_in_a_full_layer": 13, "wire_atoms_added_at_the_interface": 0, "wires_outer_layers": [{"atoms": 13, "spacing_from_the_partners_first_layer_A": 2.29}], "pairs_across_the_interface": {"Cu-Ru": {"shortest_A": 2.47, "within_3.34_A": {"pairs_per_nm2": 58.4, "mean_A": 2.85}}}, "work_of_separation_J_m2": 3.27, "work_of_parting_one_layer_within_the_wire_J_m2": 3.22, "found_by": "learned potentials' searches over translations and the number of the wire's atoms, with the lowest forms relaxed in r²SCAN. The orientation and termination were chosen, and the interface was kept sharp."}, "doubts": ["This cell has three times the area of our usual one for this interface, in which a defect can join its own image, so other movers' values in that one aren't strictly comparable."], "in_the_perfect_crystal": [{"defect": "Si on a site", "searched": {"PET-MAD": {"starts": 5, "forms": 1}, "r²SCAN": {"forms": 1}}, "forms": [{"form": "A", "Si": {"neighbours_A": {"Cu": [2.52, 2.52, 2.52, 2.52, 2.52, 2.52, 2.52, 2.52, 2.52, 2.52, 2.52, 2.52]}, "next_atom_beyond_those_A": 3.6, "Voronoi_volume_A3": 11.3, "from_the_nearest_Cu_site_A": 0.0, "Bader_charge_e": 0.1}, "over_the_lowest_form_eV": {"r²SCAN": 0.0}}], "lowest_form_over_the_lowest_state_of_Si_here_eV": {"r²SCAN": 0.0, "PBEsol": 0.0, "RPBE": 0.0}}, {"defect": "Si in place of Cu, with one Cu vacancy", "searched": {"PET-MAD": {"starts": 20, "forms": 6, "paths": 10}, "r²SCAN": {"forms": 3, "paths": 2}}, "forms": [{"form": "A", "Si": {"neighbours_A": {"Cu": [2.48, 2.48, 2.48, 2.48, 2.51, 2.52, 2.52, 2.52, 2.52, 2.52, 2.53]}, "next_atom_beyond_those_A": 3.58, "Voronoi_volume_A3": 11.9, "from_the_nearest_Cu_site_A": 0.01, "Bader_charge_e": 0.11}, "emptiest_Cu_site_before_it_was_emptied": {"neighbours_A": {"Cu": [2.53, 2.53, 2.53, 2.53, 2.53, 2.53, 2.53, 2.53, 2.53, 2.53, 2.53, 2.53]}, "next_atom_beyond_those_A": 3.58, "Voronoi_volume_A3": 11.4}, "nearest_atom_to_that_site_now_A": 2.47, "Si_to_that_A": 2.52, "over_the_lowest_form_eV": {"r²SCAN": 0.0}}, {"form": "B", "Si": {"neighbours_A": {"Cu": [2.5, 2.5, 2.5, 2.5, 2.51, 2.51, 2.52, 2.52, 2.53, 2.53, 2.53, 2.53]}, "next_atom_beyond_those_A": 3.6, "Voronoi_volume_A3": 11.3, "from_the_nearest_Cu_site_A": 0.03, "Bader_charge_e": 0.09}, "emptiest_Cu_site_before_it_was_emptied": {"neighbours_A": {"Cu": [2.53, 2.53, 2.53, 2.53, 2.53, 2.53, 2.53, 2.53, 2.53, 2.53, 2.53, 2.53]}, "next_atom_beyond_those_A": 3.58, "Voronoi_volume_A3": 11.4}, "nearest_atom_to_that_site_now_A": 2.49, "Si_to_that_A": 3.54, "over_the_lowest_form_eV": {"r²SCAN": 0.04}}], "lowest_form_over_the_lowest_state_of_Si_here_eV": {"r²SCAN": 1.04, "PBEsol": 1.14, "RPBE": 0.91}, "main_hops": [{"hop": 1, "between_forms": ["A", "A"], "atoms_that_move_A": [["Cu", 2.42]], "Cu_at_the_top": {"neighbours_A": {"Si": [2.29], "Cu": [2.33, 2.35, 2.36, 2.67, 2.67, 2.76, 2.76]}, "next_atom_beyond_those_A": 3.26, "Voronoi_volume_A3": 14.3, "Bader_charge_e": 0.02}, "top_over_its_two_ends_eV": {"r²SCAN": [0.69, 0.69]}, "top_over_the_lowest_form_eV": {"r²SCAN": 0.69}}, {"hop": 2, "between_forms": ["A", "A"], "atoms_that_move_A": [["Si", 2.52]], "Si_at_the_top": {"neighbours_A": {"Cu": [2.28, 2.29, 2.29, 2.29, 2.72, 2.72, 2.72, 2.73]}, "next_atom_beyond_those_A": 3.33, "Voronoi_volume_A3": 14.1, "Bader_charge_e": 0.31}, "top_over_its_two_ends_eV": {"r²SCAN": [0.77, 0.77]}, "top_over_the_lowest_form_eV": {"r²SCAN": 0.77}}], "lowest_route_in_any_direction": {"hops_in_a_repeat": 4, "repeat_A": 2.53, "highest_hop": 2, "migration_barrier_eV": {"r²SCAN": 0.77, "PBEsol": 0.73, "RPBE": 0.65}}}, {"defect": "Si as an interstitial, or on a site beside an interstitial Cu atom", "not_calculated": "The learned potential put this defect's forms, and any routes that it found, over 1 eV above another's."}], "at_the_interface": [{"defect": "Si on a site", "searched": {"PET-MAD": {"starts": 26, "forms": 10}, "r²SCAN": {"forms": 4}}, "forms": [{"form": "A", "Si": {"height_A": -1.02, "neighbours_A": {"Cu": [2.38, 2.4, 2.5, 2.55, 2.6, 2.62, 2.62, 2.64, 2.68], "Ru": [2.45, 2.56]}, "next_atom_beyond_those_A": 3.15, "Voronoi_volume_A3": 12.0, "from_the_nearest_Cu_site_A": 0.12, "Bader_charge_e": 0.24}, "over_the_lowest_form_eV": {"r²SCAN": 0.0}}, {"form": "B", "Si": {"height_A": -0.98, "neighbours_A": {"Cu": [2.37, 2.51, 2.55, 2.56, 2.58, 2.59, 2.61, 2.65, 2.67], "Ru": [2.44, 2.65, 2.76]}, "next_atom_beyond_those_A": 3.58, "Voronoi_volume_A3": 12.0, "from_the_nearest_Cu_site_A": 0.13, "Bader_charge_e": 0.21}, "over_the_lowest_form_eV": {"r²SCAN": 0.02}}, {"form": "C", "Si": {"height_A": -1.06, "neighbours_A": {"Ru": [2.38, 2.73, 3.01], "Cu": [2.39, 2.42, 2.44, 2.5, 2.54, 2.62, 2.64, 2.69, 2.7]}, "next_atom_beyond_those_A": 3.38, "Voronoi_volume_A3": 11.9, "from_the_nearest_Cu_site_A": 0.11, "Bader_charge_e": 0.28}, "over_the_lowest_form_eV": {"r²SCAN": 0.05}}], "lowest_form_over_the_lowest_state_of_Si_here_eV": {"r²SCAN": 0.0, "PBEsol": 0.0, "RPBE": 0.0}}, {"defect": "Si in place of Cu, with one Cu vacancy", "searched": {"PET-MAD": {"starts": 280, "forms": 257, "paths": 222}, "r²SCAN": {"forms": 15, "paths": 10, "further_tops_looked_at": 4}}, "forms": [{"form": "A", "Si": {"height_A": -0.98, "neighbours_A": {"Cu": [2.36, 2.49, 2.51, 2.52, 2.6, 2.6, 2.63, 2.69], "Ru": [2.41, 2.64, 2.83]}, "next_atom_beyond_those_A": 3.42, "Voronoi_volume_A3": 12.7, "from_the_nearest_Cu_site_A": 0.14, "Bader_charge_e": 0.24}, "emptiest_Cu_site_before_it_was_emptied": {"height_A": -1.24, "neighbours_A": {"Cu": [2.44, 2.46, 2.49, 2.51, 2.51, 2.51, 2.53, 2.59, 2.6], "Ru": [2.47]}, "next_atom_beyond_those_A": 3.17, "Voronoi_volume_A3": 12.2}, "nearest_atom_to_that_site_now_A": 2.27, "Si_to_that_A": 2.43, "over_the_lowest_form_eV": {"r²SCAN": 0.0}}, {"form": "B", "Si": {"height_A": -1.02, "neighbours_A": {"Cu": [2.37, 2.41, 2.45, 2.53, 2.59, 2.6, 2.63, 2.65], "Ru": [2.42, 2.59]}, "next_atom_beyond_those_A": 3.1, "Voronoi_volume_A3": 12.5, "from_the_nearest_Cu_site_A": 0.11, "Bader_charge_e": 0.25}, "emptiest_Cu_site_before_it_was_emptied": {"height_A": -1.24, "neighbours_A": {"Cu": [2.44, 2.46, 2.49, 2.51, 2.51, 2.51, 2.53, 2.59, 2.6], "Ru": [2.47]}, "next_atom_beyond_those_A": 3.17, "Voronoi_volume_A3": 12.2}, "nearest_atom_to_that_site_now_A": 2.32, "Si_to_that_A": 2.63, "over_the_lowest_form_eV": {"r²SCAN": 0.02}}, {"form": "C", "Si": {"height_A": -1.0, "neighbours_A": {"Cu": [2.38, 2.38, 2.52, 2.56, 2.56, 2.57, 2.59, 2.6], "Ru": [2.48, 2.51]}, "next_atom_beyond_those_A": 3.1, "Voronoi_volume_A3": 12.4, "from_the_nearest_Cu_site_A": 0.17, "Bader_charge_e": 0.23}, "emptiest_Cu_site_before_it_was_emptied": {"height_A": -1.15, "neighbours_A": {"Cu": [2.44, 2.46, 2.47, 2.48, 2.52, 2.6, 2.6, 2.61, 2.63], "Ru": [2.51, 2.84, 3.04]}, "next_atom_beyond_those_A": 3.45, "Voronoi_volume_A3": 12.2}, "nearest_atom_to_that_site_now_A": 2.23, "Si_to_that_A": 2.75, "over_the_lowest_form_eV": {"r²SCAN": 0.26}}, {"form": "D", "Si": {"height_A": -1.02, "neighbours_A": {"Ru": [2.38, 2.68, 3.0], "Cu": [2.39, 2.4, 2.44, 2.51, 2.52, 2.58, 2.61, 2.72]}, "next_atom_beyond_those_A": 3.3, "Voronoi_volume_A3": 12.4, "from_the_nearest_Cu_site_A": 0.16, "Bader_charge_e": 0.28}, "emptiest_Cu_site_before_it_was_emptied": {"height_A": -1.12, "neighbours_A": {"Cu": [2.41, 2.44, 2.5, 2.53, 2.55, 2.57, 2.59, 2.6, 2.63], "Ru": [2.56, 2.68]}, "next_atom_beyond_those_A": 3.18, "Voronoi_volume_A3": 12.2}, "nearest_atom_to_that_site_now_A": 2.2, "Si_to_that_A": 2.61, "over_the_lowest_form_eV": {"r²SCAN": 0.37}}], "lowest_form_over_the_lowest_state_of_Si_here_eV": {"r²SCAN": 0.68, "PBEsol": 0.79, "RPBE": 0.67}, "main_hops": [{"hop": 1, "between_forms": ["one that isn't listed", "one that isn't listed"], "atoms_that_move_A": [["Cu", 2.2]], "Cu_at_the_top": {"height_A": -1.08, "neighbours_A": {"Si": [2.33], "Cu": [2.36, 2.41, 2.67, 2.77], "Ru": [2.54, 2.72, 2.76]}, "next_atom_beyond_those_A": 3.11, "Voronoi_volume_A3": 14.7, "Bader_charge_e": 0.05}, "top_over_the_lowest_form_eV": {"r²SCAN": 0.68}}, {"hop": 2, "between_forms": ["one that isn't listed", "one that isn't listed"], "atoms_that_move_A": [["Si", 2.94], ["Cu", 1.87]], "Si_at_the_top": {"height_A": -1.12, "neighbours_A": {"Cu": [2.27, 2.38, 2.42, 2.49, 2.72, 2.81], "Ru": [2.37, 2.51]}, "next_atom_beyond_those_A": 3.02, "Voronoi_volume_A3": 13.5, "Bader_charge_e": 0.42}, "top": "A saddle that converged only to 0.19 eV/Å.", "top_over_the_lowest_form_eV": {"r²SCAN": 0.71}}, {"hop": 3, "between_forms": ["one that isn't listed", "one that isn't listed"], "atoms_that_move_A": [["Si", 1.97]], "Si_at_the_top": {"height_A": -0.88, "neighbours_A": {"Cu": [2.31, 2.33, 2.42], "Ru": [2.33, 2.54]}, "next_atom_beyond_those_A": 2.95, "Voronoi_volume_A3": 14.6, "Bader_charge_e": 0.4}, "top_over_the_lowest_form_eV": {"r²SCAN": 0.76}}, {"hop": 4, "between_forms": ["C", "D"], "atoms_that_move_A": [["Si", 2.73]], "Si_at_the_top": {"height_A": -0.91, "neighbours_A": {"Cu": [2.26, 2.29, 2.35], "Ru": [2.34, 2.49]}, "next_atom_beyond_those_A": 2.86, "Voronoi_volume_A3": 14.1, "Bader_charge_e": 0.48}, "top_over_its_two_ends_eV": {"r²SCAN": [0.52, 0.41]}, "top_over_the_lowest_form_eV": {"r²SCAN": 0.78}}], "lowest_route_along_[-101]": {"hops_in_a_repeat": 12, "repeat_A": {"[-101]": 6.32, "[1-21]": 6.57}, "highest_hop": 4, "migration_barrier_eV": {"r²SCAN": 0.78, "PBEsol": 0.77, "RPBE": 0.63}}, "lowest_route_along_[1-21]": {"hops_in_a_repeat": 12, "repeat_A": {"[-101]": 6.32, "[1-21]": 6.57}, "highest_hop": 4, "migration_barrier_eV": {"r²SCAN": 0.78, "PBEsol": 0.77, "RPBE": 0.63}}}, {"defect": "Si as an interstitial, or on a site beside an interstitial Cu atom", "searched": {"PET-MAD": {"starts": 180, "forms": 55, "paths": 268}, "r²SCAN": {"forms": 9, "paths": 10, "further_tops_looked_at": 18}}, "forms": [{"form": "A", "Si": {"height_A": -0.66, "neighbours_A": {"Cu": [2.19, 2.19, 2.19, 2.41], "Ru": [2.4, 2.4, 2.4]}, "next_atom_beyond_those_A": 2.89, "Voronoi_volume_A3": 11.0, "from_the_nearest_Cu_site_A": 1.56, "Bader_charge_e": 0.7}, "over_the_lowest_form_eV": {"r²SCAN": 0.0}}, {"form": "B", "Si": {"height_A": -0.77, "neighbours_A": {"Cu": [2.16, 2.18, 2.3, 2.43, 2.56, 2.57], "Ru": [2.32, 2.55, 2.58]}, "next_atom_beyond_those_A": 3.15, "Voronoi_volume_A3": 10.8, "from_the_nearest_Cu_site_A": 0.95, "Bader_charge_e": 0.61}, "Cu_atom_farthest_off_a_site": {"height_A": -1.1, "neighbours_A": {"Si": [2.18], "Cu": [2.23, 2.23]}, "next_atom_beyond_those_A": 2.52, "Voronoi_volume_A3": 11.4, "from_the_nearest_Cu_site_A": 1.31}, "Si_to_that_A": 2.18, "host_atoms_well_off_their_sites": 2, "over_the_lowest_form_eV": {"r²SCAN": 0.43}}, {"form": "C", "Si": {"height_A": -0.93, "neighbours_A": {"Cu": [2.19, 2.3, 2.32, 2.36, 2.46, 2.66], "Ru": [2.46, 2.46]}, "next_atom_beyond_those_A": 2.82, "Voronoi_volume_A3": 11.3, "from_the_nearest_Cu_site_A": 0.48, "Bader_charge_e": 0.43}, "Cu_atom_farthest_off_a_site": {"height_A": -1.01, "neighbours_A": {"Cu": [2.21, 2.22, 2.23, 2.55, 2.6, 2.6, 2.74, 2.75, 2.79], "Ru": [2.59, 2.66, 2.72]}, "next_atom_beyond_those_A": 3.64, "Voronoi_volume_A3": 11.3, "from_the_nearest_Cu_site_A": 1.16}, "Si_to_that_A": 4.33, "host_atoms_well_off_their_sites": 4, "over_the_lowest_form_eV": {"r²SCAN": 0.55}}], "lowest_form_over_the_lowest_state_of_Si_here_eV": {"r²SCAN": 1.4, "PBEsol": 1.47, "RPBE": 0.95}, "main_hops": [{"hop": 1, "between_forms": ["one that isn't listed", "one that isn't listed"], "atoms_that_move_A": [["Si", 2.71], ["Cu", 1.22], ["Cu", 1.06], ["Cu", 0.84]], "Si_at_the_top": {"height_A": -0.95, "neighbours_A": {"Cu": [2.16, 2.16, 2.17, 2.44, 2.59, 2.62, 2.67], "Ru": [2.39, 2.59]}, "next_atom_beyond_those_A": 3.04, "Voronoi_volume_A3": 10.9, "Bader_charge_e": 0.66}, "top_over_the_lowest_form_eV": {"r²SCAN": 0.76}}, {"hop": 2, "between_forms": ["B", "C"], "atoms_that_move_A": [["Si", 2.06], ["Cu", 1.56], ["Cu", 1.54], ["Cu", 1.29], ["Cu", 1.23], ["Cu", 1.18], ["Cu", 0.91], ["Cu", 0.84], ["Cu", 0.8]], "Si_at_the_top": {"height_A": -0.74, "neighbours_A": {"Cu": [2.18, 2.19, 2.35, 2.44, 2.45], "Ru": [2.36, 2.43, 2.68]}, "next_atom_beyond_those_A": 2.76, "Voronoi_volume_A3": 11.1, "Bader_charge_e": 0.59}, "top_over_its_two_ends_eV": {"r²SCAN": [0.48, 0.37]}, "top_over_the_lowest_form_eV": {"r²SCAN": 0.92}}], "lowest_route_along_[-101]": {"hops_in_a_repeat": 10, "repeat_A": {"[-101]": 8.85, "[1-21]": 2.19}, "highest_hop": 2, "migration_barrier_eV": {"r²SCAN": 0.92, "PBEsol": 0.94, "RPBE": 0.81}}, "lowest_route_along_[1-21]": {"hops_in_a_repeat": 10, "repeat_A": {"[-101]": 8.85, "[1-21]": 2.19}, "highest_hop": 2, "migration_barrier_eV": {"r²SCAN": 0.92, "PBEsol": 0.94, "RPBE": 0.81}}}], "result": {"in the perfect crystal": {"carried_in_r²SCAN_by": "Si in place of Cu, with one Cu vacancy", "activation_energy_eV": {"r²SCAN": 1.82, "PBEsol": 1.87, "RPBE": 1.56}}, "along [-101]": {"carried_in_r²SCAN_by": "Si in place of Cu, with one Cu vacancy", "activation_energy_eV": {"r²SCAN": 1.46, "PBEsol": 1.56, "RPBE": 1.3}}, "along [1-21]": {"carried_in_r²SCAN_by": "Si in place of Cu, with one Cu vacancy", "activation_energy_eV": {"r²SCAN": 1.46, "PBEsol": 1.56, "RPBE": 1.3}}, "segregation_energy_eV_negative_if_bound": {"r²SCAN": -0.5, "PBEsol": -0.49, "RPBE": -0.5}, "easiest_top_over_the_lowest_state_in_the_perfect_crystal_eV": {"r²SCAN": 0.96, "PBEsol": 1.08, "RPBE": 0.8}, "easiest_direction_less_the_perfect_crystal_eV": {"r²SCAN": -0.35, "PBEsol": -0.3, "RPBE": -0.26}, "agreement": "The methods agree on the sign. In r²SCAN, PBEsol and RPBE the activation energy is lower along the interface. They span 0.09 eV, or 26% of the largest.", "with_the_segregation_energy_counted": {"about": "That difference plus the segregation energy is the change in the activation energy of the flux of Si, while it's dilute and in equilibrium with the perfect crystal. A strongly bound one soon fills its sites, and then gains less.", "easiest_direction_less_the_perfect_crystal_eV": {"r²SCAN": -0.86, "PBEsol": -0.79, "RPBE": -0.76}, "agreement": "The methods agree on the sign. In r²SCAN, PBEsol and RPBE that flux has a lower activation energy along the interface. They span 0.10 eV, or 12% of the largest."}, "log10_rates": {"about": "The common logarithm of (kT/h) exp(−E/kT), per second, with that activation energy as E. The prefactor is assumed, and entropies and correlation are left out, so it may be off by a few powers of ten.", "at_100_C": {"easiest direction": {"r²SCAN": -6.8, "PBEsol": -8.2, "RPBE": -4.7, "spread": 3.5}, "perfect crystal": {"r²SCAN": -11.7, "PBEsol": -12.4, "RPBE": -8.2, "spread": 4.2}}, "at_400_C": {"easiest direction": {"r²SCAN": 2.2, "PBEsol": 1.5, "RPBE": 3.4, "spread": 1.9}, "perfect crystal": {"r²SCAN": -0.5, "PBEsol": -0.9, "RPBE": 1.5, "spread": 2.4}}}}, "structures": {"of": "Si in place of Cu, with one Cu vacancy, at the interface, relaxed in r²SCAN", "cell_A": [[-3.7923, 15.3264, 0.0], [-11.3769, -10.9474, 0.0], [0.0, 0.0, 23.3596]], "interface_at_z_A": 11.68, "symbols": "Ru Ru Ru Ru Ru Ru Ru Ru Ru Ru Ru Ru Ru Ru Ru Ru Ru Ru Ru Ru Ru Ru Ru Ru Ru Ru Ru Ru Ru Ru Ru Ru Ru Ru Ru Ru Cu Cu Cu Cu Cu Cu Cu Cu Cu Cu Cu Cu Cu Cu Cu Cu Cu Cu Cu Cu Cu Cu Cu Cu Cu Cu Cu Cu Cu Cu Cu Cu Cu Cu Cu Cu Cu Cu Cu Ru Ru Ru Ru Ru Ru Ru Ru Ru Ru Ru Ru Ru Ru Ru Ru Ru Ru Ru Ru Ru Ru Ru Ru Ru Ru Ru Ru Ru Ru Ru Ru Ru Ru Ru Ru Ru Ru Ru Ru Ru Ru Ru Ru Ru Ru Ru Ru Ru Ru Ru Ru Ru Ru Ru Ru Ru Ru Ru Ru Ru Ru Ru Ru Ru Ru Ru Ru Ru Ru Ru Ru Ru Ru Ru Ru Ru Ru Ru Ru Ru Ru Ru Ru Ru Ru Ru Ru Ru Ru Ru Ru Ru Ru Ru Ru Ru Ru Ru Ru Ru Ru Ru Ru Ru Ru Ru Ru Cu Cu Cu Cu Cu Cu Cu Cu Cu Cu Cu Cu Cu Cu Cu Cu Cu Cu Cu Cu Cu Cu Cu Cu Cu Cu Cu Cu Cu Cu Cu Cu Cu Cu Cu Cu Cu Cu Cu Cu Cu Cu Cu Cu Cu Cu Cu Cu Cu Cu Cu Cu Cu Cu Cu Cu Cu Cu Cu Cu Cu Cu Cu Cu Cu Cu Cu Cu Cu Cu Cu Cu Cu Cu Cu Cu Cu Cu Cu Cu Cu Cu Cu Cu Cu Cu Cu Cu Cu Cu Cu Cu Cu Cu Cu Cu Cu Cu Cu Cu Cu Cu Cu Cu Cu Cu Cu Cu Cu Cu Cu Cu Cu Cu Cu Cu Cu Cu Cu Cu Cu Cu Cu Cu Cu Cu Cu Cu Cu Cu Cu Cu Cu Cu Cu Cu Cu Cu Cu Cu Cu Cu Cu Cu Cu Cu Cu Cu Cu Cu Cu Cu Cu Cu Cu Cu Cu Cu Cu Cu Cu Cu Cu Cu Cu Cu Cu Cu Cu Cu Cu Cu Cu Cu Cu Cu Cu Cu Cu Cu Cu Cu Cu Cu Cu Cu Cu Cu Cu Cu Cu Cu Cu Cu Cu Cu Cu Cu Cu Cu Cu Cu Cu Cu Cu Cu Cu Cu Cu Cu Cu Cu Cu Cu Cu Cu Cu Cu Cu Cu Cu Cu Cu Cu Cu Cu Cu Cu Cu Cu Cu Cu Si", "lowest_form_A": [[-15.15, 4.38, 19.22], [-3.14, 3.22, 19.2], [-2.56, 0.69, 19.21], [-8.22, 4.76, 19.21], [-5.67, 4.04, 19.2], [-5.11, 1.44, 19.2], [-10.78, 5.44, 19.21], [-7.6, 2.21, 19.21], [-6.98, -0.37, 19.22], [-12.61, 3.62, 19.21], [-10.09, 2.89, 19.21], [-9.49, 0.32, 19.22], [-6.3, 6.56, 19.22], [5.71, 5.42, 19.2], [6.29, 2.88, 19.21], [0.62, 6.95, 19.21], [3.18, 6.23, 19.2], [3.74, 3.63, 19.2], [-1.93, 7.63, 19.21], [1.25, 4.4, 19.21], [1.86, 1.82, 19.22], [-3.76, 5.81, 19.21], [-1.25, 5.08, 19.21], [-0.64, 2.51, 19.22], [-12.62, 13.13, 19.22], [-0.62, 11.98, 19.2], [-0.04, 9.44, 19.21], [-5.7, 13.52, 19.21], [-3.14, 12.8, 19.2], [-2.58, 10.2, 19.2], [-8.25, 14.2, 19.21], [-5.07, 10.97, 19.21], [-4.46, 8.39, 19.22], [-10.09, 12.38, 19.21], [-7.57, 11.64, 19.21], [-6.96, 9.08, 19.22], [-2.05, 1.56, 21.5], [-12.31, 1.55, 21.6], [-13.63, 3.63, 21.5], [-8.44, -0.75, 21.44], [-9.72, 1.51, 21.48], [-11.02, 3.68, 21.46], [-5.84, -0.76, 21.48], [-7.1, 1.33, 21.5], [-8.45, 3.56, 21.46], [-3.31, -0.72, 21.46], [-4.51, 1.46, 21.6], [-5.96, 3.51, 21.6], [-7.22, 5.77, 21.48], [6.8, 3.75, 21.5], [-3.46, 3.74, 21.6], [-4.78, 5.82, 21.5], [0.41, 1.44, 21.44], [-0.87, 3.7, 21.48], [-2.17, 5.87, 21.46], [3.01, 1.43, 21.48], [1.75, 3.52, 21.5], [0.4, 5.75, 21.46], [5.54, 1.46, 21.46], [4.34, 3.64, 21.6], [2.89, 5.7, 21.6], [1.63, 7.96, 21.48], [0.48, 10.32, 21.5], [-9.78, 10.31, 21.6], [-11.1, 12.38, 21.5], [-5.91, 8.01, 21.44], [-7.19, 10.26, 21.48], [-8.49, 12.44, 21.46], [-3.31, 8.0, 21.48], [-4.57, 10.09, 21.5], [-5.92, 12.32, 21.46], [-0.78, 8.03, 21.46], [-1.98, 10.21, 21.6], [-3.43, 12.26, 21.6], [-4.69, 14.53, 21.48], [-1.03, 1.06, 12.81], [-4.24, 4.37, 12.83], [-3.56, 1.82, 12.83], [-9.22, 5.81, 12.82], [-6.73, 5.05, 12.83], [-6.11, 2.5, 12.84], [-5.45, 0.0, 12.83], [-8.65, 3.21, 12.84], [-8.03, 0.69, 12.82], [-7.38, -1.82, 12.81], [-11.16, 4.01, 12.73], [-10.56, 1.42, 12.83], [-6.32, 6.54, 14.94], [-3.17, 3.26, 14.96], [-2.53, 0.71, 14.94], [-8.22, 4.71, 14.92], [-5.69, 3.98, 14.96], [-5.06, 1.44, 14.96], [-10.75, 5.44, 14.88], [-7.58, 2.16, 14.95], [-6.96, -0.38, 14.94], [-12.64, 3.63, 14.91], [-10.13, 2.89, 14.9], [-9.49, 0.34, 14.95], [-1.06, 1.07, 17.1], [-4.21, 4.36, 17.12], [-3.59, 1.8, 17.12], [-9.28, 5.81, 17.07], [-6.75, 5.09, 17.1], [-6.12, 2.54, 17.12], [-5.48, -0.02, 17.1], [-8.65, 3.27, 17.08], [-8.02, 0.71, 17.1], [-13.69, 4.72, 17.09], [-11.16, 4.0, 17.06], [-10.54, 1.44, 17.1], [7.81, 3.25, 12.81], [4.6, 6.56, 12.83], [5.29, 4.0, 12.83], [-0.38, 8.0, 12.84], [2.11, 7.24, 12.82], [2.74, 4.69, 12.83], [3.4, 2.19, 12.81], [0.19, 5.4, 12.83], [0.82, 2.88, 12.81], [1.47, 0.37, 12.8], [-2.35, 6.22, 12.84], [-1.73, 3.63, 12.83], [2.53, 8.73, 14.95], [5.67, 5.45, 14.96], [6.31, 2.9, 14.94], [0.63, 6.9, 14.92], [3.16, 6.17, 14.96], [3.79, 3.63, 14.96], [-1.9, 7.65, 14.92], [1.26, 4.35, 14.94], [1.9, 1.8, 14.93], [-3.8, 5.82, 14.94], [-1.28, 5.08, 14.92], [-0.64, 2.53, 14.94], [7.79, 3.26, 17.1], [4.64, 6.55, 17.12], [5.26, 3.98, 17.12], [-0.43, 8.0, 17.08], [2.1, 7.28, 17.1], [2.73, 4.73, 17.11], [3.37, 2.16, 17.09], [0.2, 5.46, 17.08], [0.84, 2.9, 17.09], [-4.85, 6.92, 17.1], [-2.32, 6.18, 17.08], [-1.69, 3.63, 17.1], [1.49, 9.8, 12.82], [-1.72, 13.13, 12.78], [-1.04, 10.56, 12.83], [-6.7, 14.57, 12.84], [-4.22, 13.81, 12.83], [-3.6, 11.26, 12.83], [-2.93, 8.76, 12.83], [-6.14, 11.98, 12.84], [-5.5, 9.45, 12.81], [-4.85, 6.94, 12.82], [-8.67, 12.78, 12.84], [-8.05, 10.2, 12.83], [-3.79, 15.3, 14.94], [-0.65, 12.02, 14.96], [-0.0, 9.46, 14.94], [-5.69, 13.47, 14.92], [-3.16, 12.74, 14.96], [-2.54, 10.2, 14.96], [-8.22, 14.22, 14.92], [-5.06, 10.92, 14.94], [-4.43, 8.38, 14.94], [-10.12, 12.38, 14.94], [-7.6, 11.65, 14.92], [-6.96, 9.1, 14.94], [1.47, 9.83, 17.1], [-1.68, 13.12, 17.11], [-1.06, 10.56, 17.11], [-6.75, 14.57, 17.08], [-4.22, 13.85, 17.1], [-3.59, 11.3, 17.12], [-2.96, 8.74, 17.1], [-6.12, 12.03, 17.08], [-5.49, 9.47, 17.1], [-11.17, 13.48, 17.1], [-8.64, 12.75, 17.08], [-8.01, 10.2, 17.1], [-0.83, 0.71, 0.18], [-10.97, 0.74, 0.23], [-12.25, 2.96, 0.24], [-7.17, -1.45, 0.18], [-8.46, 0.71, 0.18], [-9.73, 2.92, 0.2], [-10.95, 5.12, 0.2], [-5.89, 0.72, 0.22], [-7.21, 2.87, 0.24], [-8.43, 5.07, 0.2], [-3.33, 0.71, 0.24], [-4.65, 2.91, 0.28], [-5.92, 5.08, 0.23], [-14.75, 4.38, 2.27], [-9.71, -0.01, 2.28], [-10.98, 2.19, 2.29], [-12.23, 4.4, 2.28], [-7.19, 0.01, 2.27], [-8.47, 2.18, 2.28], [-9.71, 4.37, 2.27], [-4.64, 0.0, 2.28], [-5.92, 2.18, 2.3], [-7.18, 4.36, 2.29], [-2.1, -0.02, 2.27], [-3.38, 2.18, 2.3], [-4.65, 4.38, 2.3], [-10.98, 3.66, 4.35], [-5.93, -0.71, 4.34], [-7.2, 1.47, 4.34], [-8.46, 3.65, 4.35], [-3.39, -0.73, 4.33], [-4.66, 1.46, 4.35], [-5.92, 3.65, 4.36], [-7.18, 5.84, 4.35], [-2.12, 1.45, 4.35], [-12.24, 1.46, 4.37], [-13.5, 3.66, 4.36], [-8.45, -0.72, 4.34], [-9.73, 1.46, 4.36], [-9.74, 2.92, 6.43], [-10.99, 5.13, 6.4], [-5.94, 0.76, 6.41], [-7.2, 2.94, 6.41], [-8.46, 5.12, 6.4], [-3.4, 0.73, 6.4], [-4.66, 2.93, 6.42], [-5.92, 5.12, 6.42], [-0.86, 0.73, 6.42], [-10.99, 0.74, 6.46], [-12.24, 2.93, 6.44], [-7.19, -1.44, 6.42], [-8.46, 0.74, 6.42], [-8.46, 2.24, 8.47], [-9.75, 4.39, 8.44], [-4.71, 0.02, 8.44], [-5.94, 2.23, 8.49], [-7.18, 4.43, 8.46], [-2.15, 0.01, 8.46], [-3.42, 2.18, 8.49], [-4.65, 4.38, 8.49], [-14.75, 4.4, 8.52], [-9.71, 0.03, 8.51], [-11.0, 2.22, 8.58], [-12.25, 4.41, 8.47], [-7.21, 0.04, 8.5], [-7.29, 5.96, 10.55], [-9.63, 1.6, 10.55], [-13.41, 3.57, 10.55], [-6.01, -0.83, 10.53], [-3.54, -0.73, 10.45], [-7.18, 1.56, 10.57], [-4.76, 1.45, 10.58], [-8.47, 3.83, 10.46], [-2.2, 1.48, 10.56], [-5.93, 3.73, 10.58], [-8.47, -0.68, 10.6], [8.01, 2.89, 0.18], [-2.12, 2.93, 0.22], [-3.4, 5.15, 0.24], [1.68, 0.74, 0.18], [0.39, 2.9, 0.18], [-0.88, 5.11, 0.19], [-2.1, 7.31, 0.2], [2.96, 2.91, 0.23], [1.64, 5.06, 0.24], [0.42, 7.26, 0.2], [5.52, 2.9, 0.24], [4.2, 5.1, 0.28], [2.92, 7.27, 0.22], [-5.91, 6.57, 2.27], [-0.86, 2.18, 2.27], [-2.13, 4.38, 2.28], [-3.39, 6.59, 2.27], [1.66, 2.2, 2.27], [0.38, 4.37, 2.27], [-0.86, 6.57, 2.27], [4.2, 2.19, 2.28], [2.92, 4.38, 2.3], [1.67, 6.56, 2.28], [6.74, 2.17, 2.28], [5.47, 4.37, 2.3], [4.2, 6.58, 2.3], [-2.13, 5.85, 4.33], [2.92, 1.48, 4.34], [1.65, 3.66, 4.34], [0.39, 5.85, 4.33], [5.46, 1.46, 4.34], [4.18, 3.66, 4.35], [2.93, 5.85, 4.35], [1.67, 8.04, 4.34], [6.72, 3.64, 4.34], [-3.39, 3.65, 4.35], [-4.66, 5.85, 4.35], [0.4, 1.47, 4.34], [-0.88, 3.65, 4.34], [-0.88, 5.12, 6.38], [-2.15, 7.32, 6.38], [2.9, 2.95, 6.41], [1.65, 5.14, 6.4], [0.4, 7.32, 6.39], [5.44, 2.93, 6.41], [4.18, 5.12, 6.42], [2.94, 7.33, 6.42], [7.98, 2.92, 6.42], [-2.14, 2.91, 6.41], [-3.4, 5.12, 6.4], [1.66, 0.76, 6.42], [0.38, 2.93, 6.42], [0.39, 4.43, 8.46], [-0.88, 6.6, 8.4], [4.12, 2.22, 8.45], [2.9, 4.43, 8.48], [1.68, 6.64, 8.45], [6.67, 2.19, 8.48], [5.42, 4.38, 8.48], [4.21, 6.58, 8.49], [-5.92, 6.58, 8.51], [-0.88, 2.18, 8.5], [-2.13, 4.35, 8.44], [-3.4, 6.56, 8.45], [1.62, 2.23, 8.5], [1.58, 8.18, 10.55], [-3.34, 3.6, 10.57], [-0.74, 3.68, 10.53], [-4.65, 5.77, 10.56], [2.81, 1.38, 10.52], [-2.07, 5.75, 10.43], [5.24, 1.43, 10.47], [1.68, 3.74, 10.56], [4.1, 3.65, 10.58], [0.43, 6.01, 10.45], [6.65, 3.67, 10.56], [2.93, 5.93, 10.58], [0.38, 1.46, 10.59], [1.69, 9.47, 0.18], [-8.45, 9.5, 0.22], [-9.72, 11.72, 0.24], [-4.64, 7.31, 0.18], [-5.93, 9.47, 0.18], [-7.2, 11.68, 0.19], [-8.42, 13.88, 0.19], [-3.36, 9.48, 0.23], [-4.68, 11.63, 0.24], [-5.9, 13.83, 0.2], [-0.8, 9.47, 0.24], [-2.12, 11.67, 0.29], [-3.39, 13.84, 0.23], [-12.23, 13.14, 2.27], [-7.18, 8.74, 2.26], [-8.46, 10.95, 2.28], [-9.71, 13.16, 2.27], [-4.66, 8.76, 2.27], [-5.94, 10.94, 2.27], [-7.18, 13.14, 2.26], [-2.12, 8.76, 2.28], [-3.4, 10.94, 2.3], [-4.65, 13.12, 2.28], [0.42, 8.75, 2.28], [-0.85, 10.94, 2.31], [-2.12, 13.14, 2.31], [-8.45, 12.42, 4.33], [-3.4, 8.04, 4.34], [-4.67, 10.22, 4.34], [-5.92, 12.41, 4.33], [-0.86, 8.04, 4.34], [-2.14, 10.22, 4.36], [-3.39, 12.41, 4.36], [-4.64, 14.6, 4.34], [0.4, 10.22, 4.36], [-9.72, 10.22, 4.35], [-10.97, 12.42, 4.35], [-5.93, 8.03, 4.34], [-7.2, 10.21, 4.34], [-7.19, 11.68, 6.38], [-8.46, 13.88, 6.38], [-3.42, 9.51, 6.41], [-4.67, 11.7, 6.4], [-5.92, 13.88, 6.38], [-0.88, 9.51, 6.42], [-2.14, 11.69, 6.43], [-3.38, 13.88, 6.42], [1.66, 9.51, 6.43], [-8.46, 9.47, 6.41], [-9.71, 11.68, 6.4], [-4.67, 7.31, 6.42], [-5.94, 9.49, 6.42], [-5.93, 10.97, 8.45], [-7.19, 13.15, 8.4], [-2.19, 8.79, 8.44], [-3.43, 10.98, 8.48], [-4.63, 13.19, 8.45], [0.37, 8.8, 8.47], [-0.9, 10.98, 8.53], [-2.11, 13.14, 8.51], [-12.23, 13.18, 8.51], [-7.21, 8.74, 8.5], [-8.44, 10.91, 8.44], [-9.72, 13.13, 8.45], [-4.69, 8.78, 8.5], [-4.73, 14.71, 10.54], [-9.66, 10.18, 10.57], [-7.05, 10.24, 10.53], [-10.96, 12.35, 10.56], [-3.47, 7.92, 10.53], [-8.38, 12.31, 10.43], [-1.01, 8.06, 10.45], [-4.61, 10.28, 10.56], [-2.2, 10.23, 10.58], [-5.87, 12.55, 10.45], [0.34, 10.3, 10.58], [-3.38, 12.5, 10.59], [-5.93, 8.03, 10.6], [-12.13, 1.45, 10.7]], "top_of_the_easiest_route_A": [[-15.15, 4.38, 19.22], [-3.14, 3.22, 19.2], [-2.56, 0.69, 19.21], [-8.22, 4.76, 19.21], [-5.67, 4.04, 19.2], [-5.11, 1.44, 19.2], [-10.78, 5.44, 19.21], [-7.6, 2.21, 19.21], [-6.98, -0.37, 19.22], [-12.61, 3.62, 19.21], [-10.09, 2.89, 19.21], [-9.49, 0.32, 19.22], [-6.3, 6.56, 19.22], [5.71, 5.42, 19.2], [6.29, 2.88, 19.21], [0.62, 6.95, 19.21], [3.18, 6.23, 19.2], [3.74, 3.63, 19.2], [-1.93, 7.63, 19.21], [1.25, 4.4, 19.21], [1.86, 1.82, 19.22], [-3.76, 5.81, 19.21], [-1.25, 5.08, 19.21], [-0.64, 2.51, 19.22], [-12.62, 13.13, 19.22], [-0.62, 11.98, 19.2], [-0.04, 9.44, 19.21], [-5.7, 13.52, 19.21], [-3.14, 12.8, 19.2], [-2.58, 10.2, 19.2], [-8.25, 14.2, 19.21], [-5.07, 10.97, 19.21], [-4.46, 8.39, 19.22], [-10.09, 12.38, 19.21], [-7.57, 11.64, 19.21], [-6.96, 9.08, 19.22], [-2.05, 1.56, 21.5], [-12.31, 1.55, 21.6], [-13.63, 3.63, 21.5], [-8.44, -0.75, 21.44], [-9.72, 1.51, 21.48], [-11.02, 3.68, 21.46], [-5.84, -0.76, 21.48], [-7.1, 1.33, 21.5], [-8.45, 3.56, 21.46], [-3.31, -0.72, 21.46], [-4.51, 1.46, 21.6], [-5.96, 3.51, 21.6], [-7.22, 5.77, 21.48], [6.8, 3.75, 21.5], [-3.46, 3.74, 21.6], [-4.78, 5.82, 21.5], [0.41, 1.44, 21.44], [-0.87, 3.7, 21.48], [-2.17, 5.87, 21.46], [3.01, 1.43, 21.48], [1.75, 3.52, 21.5], [0.4, 5.75, 21.46], [5.54, 1.46, 21.46], [4.34, 3.64, 21.6], [2.89, 5.7, 21.6], [1.63, 7.96, 21.48], [0.48, 10.32, 21.5], [-9.78, 10.31, 21.6], [-11.1, 12.38, 21.5], [-5.91, 8.01, 21.44], [-7.19, 10.26, 21.48], [-8.49, 12.44, 21.46], [-3.31, 8.0, 21.48], [-4.57, 10.09, 21.5], [-5.92, 12.32, 21.46], [-0.78, 8.03, 21.46], [-1.98, 10.21, 21.6], [-3.43, 12.26, 21.6], [-4.69, 14.53, 21.48], [-1.04, 1.06, 12.81], [-4.25, 4.37, 12.83], [-3.56, 1.8, 12.83], [-9.23, 5.81, 12.84], [-6.74, 5.05, 12.83], [-6.12, 2.5, 12.83], [-5.47, 0.0, 12.83], [-8.67, 3.22, 12.84], [-8.04, 0.7, 12.81], [-7.39, -1.82, 12.82], [-11.19, 4.03, 12.84], [-10.58, 1.45, 12.82], [-6.33, 6.54, 14.94], [-3.18, 3.26, 14.96], [-2.53, 0.7, 14.94], [-8.22, 4.71, 14.92], [-5.69, 3.98, 14.96], [-5.07, 1.44, 14.96], [-10.76, 5.46, 14.92], [-7.59, 2.16, 14.94], [-6.96, -0.38, 14.94], [-12.66, 3.63, 14.93], [-10.13, 2.9, 14.92], [-9.5, 0.34, 14.94], [-1.06, 1.07, 17.1], [-4.21, 4.36, 17.12], [-3.59, 1.79, 17.11], [-9.28, 5.81, 17.08], [-6.75, 5.09, 17.1], [-6.12, 2.54, 17.12], [-5.49, -0.02, 17.1], [-8.65, 3.27, 17.08], [-8.02, 0.72, 17.1], [-13.7, 4.72, 17.09], [-11.17, 4.0, 17.07], [-10.54, 1.44, 17.09], [7.81, 3.24, 12.82], [4.6, 6.56, 12.83], [5.28, 4.0, 12.83], [-0.39, 8.0, 12.84], [2.1, 7.23, 12.83], [2.73, 4.69, 12.83], [3.38, 2.18, 12.8], [0.18, 5.4, 12.84], [0.81, 2.89, 12.82], [1.48, 0.35, 12.73], [-2.35, 6.21, 12.84], [-1.73, 3.62, 12.83], [2.52, 8.73, 14.94], [5.67, 5.45, 14.96], [6.31, 2.9, 14.94], [0.63, 6.9, 14.92], [3.15, 6.17, 14.96], [3.78, 3.63, 14.95], [-1.9, 7.65, 14.92], [1.26, 4.35, 14.94], [1.89, 1.8, 14.93], [-3.8, 5.81, 14.94], [-1.28, 5.08, 14.92], [-0.64, 2.52, 14.93], [7.78, 3.26, 17.1], [4.63, 6.55, 17.12], [5.25, 3.98, 17.11], [-0.43, 8.0, 17.08], [2.1, 7.28, 17.1], [2.72, 4.73, 17.11], [3.36, 2.17, 17.09], [0.2, 5.46, 17.08], [0.83, 2.9, 17.1], [-4.85, 6.91, 17.1], [-2.32, 6.18, 17.08], [-1.69, 3.63, 17.1], [1.49, 9.82, 12.82], [-1.71, 13.13, 12.82], [-1.03, 10.57, 12.83], [-6.73, 14.56, 12.85], [-4.26, 13.77, 12.78], [-3.59, 11.25, 12.84], [-2.93, 8.76, 12.83], [-6.16, 11.96, 12.81], [-5.51, 9.45, 12.82], [-4.86, 6.93, 12.82], [-8.69, 12.78, 12.84], [-8.05, 10.19, 12.83], [-3.8, 15.29, 14.93], [-0.66, 12.02, 14.94], [-0.01, 9.47, 14.94], [-5.7, 13.46, 14.94], [-3.17, 12.75, 14.95], [-2.54, 10.2, 14.96], [-8.23, 14.22, 14.92], [-5.07, 10.92, 14.94], [-4.43, 8.37, 14.94], [-10.13, 12.38, 14.94], [-7.61, 11.65, 14.92], [-6.97, 9.1, 14.94], [1.46, 9.83, 17.1], [-1.69, 13.12, 17.12], [-1.06, 10.56, 17.11], [-6.76, 14.57, 17.08], [-4.22, 13.85, 17.09], [-3.6, 11.3, 17.11], [-2.96, 8.74, 17.1], [-6.13, 12.02, 17.08], [-5.49, 9.47, 17.1], [-11.17, 13.48, 17.1], [-8.64, 12.75, 17.08], [-8.01, 10.2, 17.1], [-0.82, 0.71, 0.18], [-10.96, 0.74, 0.22], [-12.23, 2.96, 0.24], [-7.16, -1.45, 0.18], [-8.44, 0.71, 0.18], [-9.71, 2.92, 0.2], [-10.93, 5.12, 0.19], [-5.88, 0.72, 0.23], [-7.19, 2.87, 0.24], [-8.42, 5.07, 0.2], [-3.32, 0.71, 0.24], [-4.63, 2.91, 0.28], [-5.91, 5.09, 0.22], [-14.73, 4.38, 2.27], [-9.68, -0.01, 2.27], [-10.95, 2.19, 2.28], [-12.21, 4.4, 2.27], [-7.16, 0.01, 2.27], [-8.44, 2.18, 2.28], [-9.68, 4.38, 2.26], [-4.61, 0.01, 2.28], [-5.9, 2.19, 2.3], [-7.15, 4.37, 2.28], [-2.08, -0.01, 2.28], [-3.35, 2.18, 2.3], [-4.62, 4.39, 2.3], [-10.94, 3.66, 4.33], [-5.88, -0.71, 4.34], [-7.16, 1.47, 4.35], [-8.41, 3.66, 4.33], [-3.34, -0.72, 4.34], [-4.62, 1.47, 4.36], [-5.88, 3.66, 4.35], [-7.13, 5.85, 4.34], [-2.08, 1.46, 4.35], [-12.2, 1.46, 4.36], [-13.46, 3.67, 4.35], [-8.4, -0.72, 4.34], [-9.68, 1.46, 4.34], [-9.66, 2.92, 6.38], [-10.93, 5.13, 6.37], [-5.89, 0.76, 6.41], [-7.14, 2.94, 6.4], [-8.39, 5.13, 6.38], [-3.34, 0.74, 6.42], [-4.61, 2.93, 6.42], [-5.86, 5.14, 6.41], [-0.81, 0.74, 6.44], [-10.93, 0.72, 6.41], [-12.18, 2.93, 6.41], [-7.13, -1.44, 6.42], [-8.41, 0.74, 6.42], [-8.38, 2.22, 8.46], [-9.66, 4.4, 8.4], [-4.65, 0.03, 8.44], [-5.88, 2.23, 8.48], [-7.1, 4.44, 8.45], [-2.06, 0.01, 8.51], [-3.36, 2.18, 8.49], [-4.59, 4.38, 8.48], [-14.68, 4.44, 8.53], [-9.66, -0.01, 8.5], [-10.9, 2.15, 8.44], [-12.15, 4.38, 8.43], [-7.15, 0.03, 8.5], [-7.22, 5.97, 10.54], [-12.1, 1.43, 10.58], [-9.52, 1.48, 10.54], [-5.95, -0.84, 10.52], [-10.84, 3.54, 10.44], [-3.52, -0.64, 10.46], [-7.1, 1.52, 10.56], [-4.69, 1.48, 10.57], [-8.34, 3.8, 10.46], [-2.13, 1.45, 10.56], [-5.86, 3.73, 10.58], [-8.4, -0.72, 10.6], [8.03, 2.9, 0.18], [-2.11, 2.93, 0.22], [-3.38, 5.15, 0.23], [1.69, 0.74, 0.18], [0.4, 2.9, 0.18], [-0.87, 5.11, 0.19], [-2.08, 7.31, 0.19], [2.97, 2.91, 0.22], [1.65, 5.06, 0.24], [0.43, 7.26, 0.19], [5.53, 2.9, 0.24], [4.22, 5.1, 0.28], [2.94, 7.27, 0.22], [-5.88, 6.58, 2.27], [-0.84, 2.18, 2.27], [-2.11, 4.38, 2.28], [-3.36, 6.6, 2.27], [1.69, 2.2, 2.27], [0.41, 4.37, 2.27], [-0.83, 6.57, 2.26], [4.23, 2.19, 2.28], [2.95, 4.38, 2.3], [1.7, 6.56, 2.28], [6.77, 2.18, 2.27], [5.5, 4.38, 2.3], [4.23, 6.58, 2.3], [-2.09, 5.85, 4.33], [2.96, 1.48, 4.34], [1.69, 3.66, 4.34], [0.44, 5.84, 4.33], [5.5, 1.47, 4.33], [4.23, 3.66, 4.35], [2.97, 5.85, 4.35], [1.72, 8.03, 4.34], [6.76, 3.65, 4.35], [-3.35, 3.66, 4.35], [-4.61, 5.86, 4.34], [0.44, 1.47, 4.34], [-0.84, 3.65, 4.33], [-0.82, 5.12, 6.38], [-2.09, 7.32, 6.38], [2.96, 2.95, 6.4], [1.7, 5.14, 6.4], [0.45, 7.32, 6.38], [5.49, 2.93, 6.41], [4.24, 5.12, 6.42], [3.0, 7.32, 6.41], [8.03, 2.94, 6.43], [-2.09, 2.92, 6.4], [-3.35, 5.12, 6.4], [1.72, 0.76, 6.42], [0.44, 2.94, 6.41], [0.46, 4.43, 8.46], [-0.81, 6.59, 8.39], [4.18, 2.21, 8.45], [2.97, 4.43, 8.48], [1.75, 6.63, 8.45], [6.74, 2.22, 8.47], [5.48, 4.38, 8.49], [4.27, 6.58, 8.48], [-5.86, 6.6, 8.5], [-0.83, 2.22, 8.49], [-2.08, 4.37, 8.44], [-3.35, 6.58, 8.44], [1.71, 2.24, 8.49], [1.67, 8.16, 10.53], [-3.27, 3.61, 10.58], [-0.7, 3.75, 10.54], [-4.59, 5.78, 10.56], [2.83, 1.2, 10.53], [-2.01, 5.79, 10.43], [5.32, 1.45, 10.45], [1.75, 3.73, 10.56], [4.15, 3.63, 10.57], [0.51, 6.01, 10.46], [6.68, 3.67, 10.56], [3.01, 5.92, 10.58], [0.4, 1.6, 10.57], [1.71, 9.46, 0.18], [-8.43, 9.5, 0.22], [-9.7, 11.72, 0.24], [-4.63, 7.31, 0.18], [-5.92, 9.47, 0.18], [-7.19, 11.68, 0.2], [-8.4, 13.88, 0.2], [-3.35, 9.48, 0.23], [-4.67, 11.63, 0.24], [-5.89, 13.83, 0.2], [-0.79, 9.47, 0.24], [-2.1, 11.67, 0.28], [-3.38, 13.84, 0.23], [-12.2, 13.14, 2.26], [-7.16, 8.75, 2.27], [-8.43, 10.95, 2.28], [-9.68, 13.16, 2.27], [-4.63, 8.77, 2.27], [-5.91, 10.94, 2.28], [-7.15, 13.14, 2.27], [-2.09, 8.77, 2.28], [-3.37, 10.95, 2.31], [-4.62, 13.13, 2.29], [0.45, 8.74, 2.27], [-0.82, 10.94, 2.3], [-2.1, 13.14, 2.3], [-8.41, 12.42, 4.34], [-3.36, 8.05, 4.34], [-4.63, 10.23, 4.36], [-5.88, 12.42, 4.35], [-0.82, 8.04, 4.33], [-2.09, 10.23, 4.36], [-3.35, 12.42, 4.37], [-4.6, 14.6, 4.35], [0.45, 10.21, 4.34], [-9.67, 10.22, 4.35], [-10.93, 12.42, 4.34], [-5.88, 8.05, 4.35], [-7.16, 10.22, 4.35], [-7.14, 11.69, 6.41], [-8.4, 13.88, 6.39], [-3.37, 9.52, 6.41], [-4.61, 11.71, 6.42], [-5.85, 13.89, 6.41], [-0.83, 9.5, 6.4], [-2.08, 11.7, 6.43], [-3.31, 13.9, 6.43], [1.72, 9.49, 6.42], [-8.41, 9.49, 6.42], [-9.65, 11.69, 6.41], [-4.62, 7.34, 6.42], [-5.89, 9.52, 6.44], [-5.85, 11.04, 8.52], [-7.09, 13.18, 8.44], [-2.13, 8.78, 8.43], [-3.34, 10.99, 8.49], [-4.52, 13.21, 8.46], [0.44, 8.78, 8.45], [-0.84, 10.96, 8.49], [-2.02, 13.19, 8.54], [-12.15, 13.16, 8.5], [-7.14, 8.77, 8.52], [-8.37, 10.93, 8.46], [-9.63, 13.13, 8.46], [-4.64, 8.81, 8.51], [-9.58, 10.2, 10.58], [-6.99, 10.25, 10.56], [-10.86, 12.35, 10.56], [-3.42, 7.92, 10.52], [-8.2, 12.35, 10.46], [-0.94, 8.04, 10.43], [-4.57, 10.3, 10.58], [-2.15, 10.18, 10.57], [-5.67, 12.87, 10.55], [0.39, 10.24, 10.56], [-3.21, 12.42, 10.58], [-5.88, 8.04, 10.6], [-14.85, 3.74, 10.77]]}, "run_times": ["search for forms and paths on the learned potential PET-MAD, 7 runs (107 to 417 atoms): 3 to 3,763 s each on 8 vCPUs (AMD EPYC).", "search for forms and paths on the learned potential PET-MAD, 2 runs (416 to 418 atoms): 3,274 to 7,863 s each on 60 vCPUs (AMD EPYC, Intel Xeon).", "force constants on the learned potential PET-MAD, from which DFT's optimiser starts, 47 runs (416 to 418 atoms): 60 to 176 s each on 32 vCPUs (AMD EPYC, Intel Xeon).", "r²SCAN relaxations of forms, paths and saddles in the DFT code, 7 runs (416 to 418 atoms): 1,205 to 4,664 s each on 32 vCPUs (AMD EPYC 9755, Intel Xeon 6975P-C).", "search for forms and paths on the learned potential PET-MAD, 19 runs (416 to 418 atoms): 2 to 1,776 s each on 32 vCPUs (AMD EPYC, Intel Xeon).", "r²SCAN single point, with a search for lower electronic states, in the DFT code, 17 runs (416 to 418 atoms): 275 to 313 s each on one H100.", "PBEsol stresses of the perfect crystal, for its lattice, in the DFT code (1 atoms): 4 s on 16 vCPUs (AMD EPYC).", "PBEsol single point, with a search for lower electronic states, in the DFT code, 9 runs (416 to 418 atoms): 61 to 85 s each on one H100.", "RPBE stresses of the perfect crystal, for its lattice, in the DFT code (1 atoms): 5 s on 16 vCPUs (AMD EPYC).", "RPBE single point, with a search for lower electronic states, in the DFT code, 9 runs (416 to 418 atoms): 81 to 115 s each on one H100.", "r²SCAN relaxations of forms, paths and saddles in the DFT code, 58 runs (416 to 418 atoms): 18 to 452 s each on one H100.", "r²SCAN relaxations of forms, paths and saddles in the DFT code, 5 runs (107 to 108 atoms): 242 to 568 s each on 8 vCPUs (AMD EPYC, Intel Xeon).", "r²SCAN single point, with a search for lower electronic states, in the DFT code, 5 runs (107 to 108 atoms): 30 to 44 s each on one H200.", "PBEsol single point, with a search for lower electronic states, in the DFT code, 5 runs (107 to 108 atoms): 311 to 605 s each on 8 vCPUs (AMD EPYC, Intel Xeon).", "RPBE single point, with a search for lower electronic states, in the DFT code, 5 runs (107 to 108 atoms): 339 to 707 s each on 8 vCPUs (AMD EPYC, Intel Xeon).", "r²SCAN single point, with a search for lower electronic states, in the DFT code (108 atoms): 371 s on 16 vCPUs (AMD EPYC)."]}